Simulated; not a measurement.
{"series": "Reactions at a model of an amino group on oxide (silicon oxynitride, as Si(NH2)(OSiH3)3), at its Si–NH2: addition", "what_changes": "the molecule", "about": "These values are gathered from the members' own records, and the series may have further members that aren't given here. A pair of members is compared in the methods that have both. The methods disagree on it if two put it in opposite orders, each by more than any stated margin, and it's otherwise too close to tell if one is within that margin. Signs are counted likewise. A percentage is null where the mean size is within the margin. Agreement between methods doesn't show that they're right.", "quantities": [{"quantity": "the reaction's enthalpy at 298 K, in kJ/mol", "methods_and_checks": ["Single points in def2-TZVPD in PySCF, on ωB97X-D3(BJ) structures (or in a few cases ωB97X-V's) that the learned potential OrbMol-v2 proposed, with harmonic thermal terms. Each is one reaction of free molecules in the gas, which was listed by rule, and the pair may react faster in another way. Against measurements on small molecules, ωB97M-V missed three of our five marks. Its reaction enthalpies are off by 7 kJ/mol on average (8%) in 27 cases with no transition metal, which passed, and by 20 (24%) in 14 with one, which missed. Its 16 rates of abstraction are off threefold on average, which passed. Its 12 other rates are off twentyfold, and their changes between like cases by 106%, which missed. The worst are its only two of transition metals: Ti(NMe2)4 with NH3 is ten million times too slow, for no known reason, and Fe(CO)4 with H2, which changes spin, 20,000 times too fast. Its 20 activation energies are off by 7 kJ/mol (42%), which missed. In that order CCSD(T), which lacks that Ti case, is off by 6%, 16%, elevenfold, eightfold and 21%. Four more cases have no calculated rate. Nearly all the rates are of silanes and germanes, and none is of Mo, W, Ru, Rh or Ir, nor of an exchange between centres, a silylation, an addition to an oxo or a transfer of O. The second reactant is a small molecule that stands for one site of a surface, and its other groups only cap the bonds that would go on into the solid. It's free in the gas, so it lacks the solid's stiffness, crowding and neighbouring sites, and a cap that bends round and binds can set a value or a trend. Each molecule is taken as a monomer, though some dimerise, as many of Al's do. No site's model was checked against a measurement on a surface. So a small difference between two sites may be chance."], "members": [{"member": "MoO2Br2 + Si(NH2)(OSiH3)3 → MoO(OSi(OSiH3)3)(NH2)Br2", "note": "In the product the new group has bent back and binds the metal again (Mo–O 2.63 Å, order 0.15), which lowers its enthalpy and entropy. A surface may not allow that, unless it's by a neighbouring group of the site itself.", "ωB97M-V": -50.8, "PW6B95-D3(BJ)": -60.6, "PBE0-D3(BJ)": -50.3, "r²SCAN-D4": -46.1}, {"member": "MoOCl4 + Si(NH2)(OSiH3)3 → Mo(OSi(OSiH3)3)(NH2)Cl4", "ωB97M-V": -6.7, "PW6B95-D3(BJ)": -25.7, "PBE0-D3(BJ)": -16.6, "r²SCAN-D4": -19.9}, {"member": "MoOF4 + Si(NH2)(OSiH3)3 → Mo(OSi(OSiH3)3)(NH2)F4", "ωB97M-V": -13.1, "PW6B95-D3(BJ)": -30.2, "PBE0-D3(BJ)": -18.9, "r²SCAN-D4": -32.0}, {"member": "RuO4 + Si(NH2)(OSiH3)3 → RuO3(OSi(OSiH3)3)(NH2)", "note": "Its own record has doubts.", "ωB97M-V": 35.6, "PW6B95-D3(BJ)": 27.1, "PBE0-D3(BJ)": 36.2, "r²SCAN-D4": 28.7}], "agreement": {"margin": 4.0, "all methods": {"on_each_member's_sign": {"agree": 4, "disagree": 0}, "on_each_pair's_order": {"agree": 5, "disagree": 0, "too_close_to_tell": 1}}, "PW6B95-D3(BJ) against ωB97M-V": {"on_each_member's_sign": {"agree": 4, "disagree": 0}, "on_each_pair's_order": {"agree": 6, "disagree": 0}, "mean_difference": -13.6, "mean_absolute_difference_as_percent_of_the_mean_size": 51.2, "mean_absolute_difference_in_changes_between_members_as_percent_of_their_mean_size": 14.6}, "PBE0-D3(BJ) against ωB97M-V": {"on_each_member's_sign": {"agree": 4, "disagree": 0}, "on_each_pair's_order": {"agree": 5, "disagree": 0, "too_close_to_tell": 1}, "mean_difference": -3.65, "mean_absolute_difference_as_percent_of_the_mean_size": 15.8, "mean_absolute_difference_in_changes_between_members_as_percent_of_their_mean_size": 14.2}, "r²SCAN-D4 against ωB97M-V": {"on_each_member's_sign": {"agree": 4, "disagree": 0}, "on_each_pair's_order": {"agree": 6, "disagree": 0}, "mean_difference": -8.58, "mean_absolute_difference_as_percent_of_the_mean_size": 41.1, "mean_absolute_difference_in_changes_between_members_as_percent_of_their_mean_size": 29.0}}}, {"quantity": "the enthalpy of the fastest path's highest saddle over the free reactants at 298 K, in kJ/mol", "methods_and_checks": ["Single points in def2-TZVPD in PySCF, on ωB97X-D3(BJ) structures (or in a few cases ωB97X-V's) that the learned potential OrbMol-v2 proposed, with harmonic thermal terms. Each is one reaction of free molecules in the gas, which was listed by rule, and the pair may react faster in another way. Against measurements on small molecules, ωB97M-V missed three of our five marks. Its reaction enthalpies are off by 7 kJ/mol on average (8%) in 27 cases with no transition metal, which passed, and by 20 (24%) in 14 with one, which missed. Its 16 rates of abstraction are off threefold on average, which passed. Its 12 other rates are off twentyfold, and their changes between like cases by 106%, which missed. The worst are its only two of transition metals: Ti(NMe2)4 with NH3 is ten million times too slow, for no known reason, and Fe(CO)4 with H2, which changes spin, 20,000 times too fast. Its 20 activation energies are off by 7 kJ/mol (42%), which missed. In that order CCSD(T), which lacks that Ti case, is off by 6%, 16%, elevenfold, eightfold and 21%. Four more cases have no calculated rate. Nearly all the rates are of silanes and germanes, and none is of Mo, W, Ru, Rh or Ir, nor of an exchange between centres, a silylation, an addition to an oxo or a transfer of O. The second reactant is a small molecule that stands for one site of a surface, and its other groups only cap the bonds that would go on into the solid. It's free in the gas, so it lacks the solid's stiffness, crowding and neighbouring sites, and a cap that bends round and binds can set a value or a trend. Each molecule is taken as a monomer, though some dimerise, as many of Al's do. No site's model was checked against a measurement on a surface. So a small difference between two sites may be chance."], "members": [{"member": "MoO2Br2 + Si(NH2)(OSiH3)3 → MoO(OSi(OSiH3)3)(NH2)Br2", "note": "The highest saddle is also held by another of the model's groups (Mo–O 2.52 Å, order 0.18). Unless that is a neighbouring group of the site itself, a surface may not offer it, so the saddle may lie too low.", "ωB97M-V": 9.3, "PW6B95-D3(BJ)": -8.0, "PBE0-D3(BJ)": 2.5, "r²SCAN-D4": 7.9}, {"member": "MoOCl4 + Si(NH2)(OSiH3)3 → Mo(OSi(OSiH3)3)(NH2)Cl4", "ωB97M-V": 81.3, "PW6B95-D3(BJ)": 65.0, "PBE0-D3(BJ)": 70.9, "r²SCAN-D4": 64.5}, {"member": "MoOF4 + Si(NH2)(OSiH3)3 → Mo(OSi(OSiH3)3)(NH2)F4", "ωB97M-V": 86.7, "PW6B95-D3(BJ)": 79.3, "PBE0-D3(BJ)": 82.3, "r²SCAN-D4": 66.6}, {"member": "RuO4 + Si(NH2)(OSiH3)3 → RuO3(OSi(OSiH3)3)(NH2)", "note": "Its own record has doubts.", "ωB97M-V": 74.7, "PW6B95-D3(BJ)": 67.8, "PBE0-D3(BJ)": 70.9, "r²SCAN-D4": 65.3}], "agreement": {"margin": 4.0, "all methods": {"on_each_member's_sign": {"agree": 3, "disagree": 1}, "on_each_pair's_order": {"agree": 3, "disagree": 0, "too_close_to_tell": 3}}, "PW6B95-D3(BJ) against ωB97M-V": {"on_each_member's_sign": {"agree": 3, "disagree": 1}, "on_each_pair's_order": {"agree": 5, "disagree": 0, "too_close_to_tell": 1}, "mean_difference": -12.0, "mean_absolute_difference_as_percent_of_the_mean_size": 19.0, "mean_absolute_difference_in_changes_between_members_as_percent_of_their_mean_size": 16.8}, "PBE0-D3(BJ) against ωB97M-V": {"on_each_member's_sign": {"agree": 3, "disagree": 0, "too_close_to_tell": 1}, "on_each_pair's_order": {"agree": 5, "disagree": 0, "too_close_to_tell": 1}, "mean_difference": -6.35, "mean_absolute_difference_as_percent_of_the_mean_size": 10.1, "mean_absolute_difference_in_changes_between_members_as_percent_of_their_mean_size": 9.3}, "r²SCAN-D4 against ωB97M-V": {"on_each_member's_sign": {"agree": 4, "disagree": 0}, "on_each_pair's_order": {"agree": 3, "disagree": 0, "too_close_to_tell": 3}, "mean_difference": -11.9, "mean_absolute_difference_as_percent_of_the_mean_size": 18.9, "mean_absolute_difference_in_changes_between_members_as_percent_of_their_mean_size": 26.6}}}]}